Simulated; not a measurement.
{"material": "amorphous Ge₉As₈Se₈₃", "family": "chalcogenide glasses", "design": {"Ge": 9, "As": 8, "Sb": 0, "Si": 0, "Ga": 0, "chalcogens": {"Se": 100}}, "nominal_atomic_percent": {"Ge": 9, "As": 8, "Se": 83.0}, "method": "One small cell of this glass, which a learned potential quenched from the melt. r²SCAN-D3 in the DFT code relaxed the atoms without spin, in a cell whose volume the potential had set, and HSE06 was run on the result. A gap lies between a cell's highest filled and lowest empty levels at Γ. The gap without tail states leaves about four orbitals per hundred atoms out of each band. The formation energy is from the elements' crystals, with no correction. The quench is many orders of magnitude faster than any real melt's, and the glass has no hydrogen or pores, so a deposited film may be denser or lighter. This composition may crystallise or unmix when it is really melted. In tests r²SCAN-D3 lowered the potential's resting cells by 20 to 75 meV/atom, so the potential's structures are approximate.", "check_against_measurements": "None of these values has been checked against measurements.", "atoms_in_the_cell": {"As": 6, "Ge": 7, "Se": 64}, "shows_crystalline_order": false, "formation_energy_ev_per_atom": -0.017, "r2scan_gap_ev": 1.285, "r2scan_gap_without_tail_states_ev": 1.753, "hse06_gap_ev": 1.892, "hse06_gap_without_tail_states_ev": 2.359, "relaxation": {"converged": true, "steps": 41, "energy_change_ev": -3.654, "largest_force_left_ev_per_angstrom": 0.039}, "structure_from_the_learned_potential": {"cubic_cell_side_angstrom": 13.474, "positions_angstrom": {"As": [[2.085, 5.939, 5.669], [3.022, 0.733, 4.981], [9.301, 6.807, 11.017], [1.874, 4.161, 2.018], [4.754, 0.829, 11.728], [9.26, 4.722, 3.102]], "Ge": [[2.083, 12.334, 1.973], [7.623, 9.548, 8.396], [12.921, 12.716, 5.368], [6.003, 3.181, 9.41], [3.758, 0.455, 8.362], [2.969, 7.659, 8.228], [9.889, 11.15, 10.299]], "Se": [[9.533, 4.484, 5.501], [4.68, 11.063, 0.05], [0.303, 3.909, 0.173], [11.236, 3.702, 10.693], [1.387, 0.031, 8.239], [9.109, 7.813, 7.695], [8.729, 11.622, 8.283], [5.394, 4.828, 2.37], [8.429, 2.521, 2.422], [4.869, 13.418, 6.337], [4.801, 12.59, 10.023], [3.694, 9.955, 4.353], [11.885, 11.016, 4.071], [10.204, 8.305, 2.293], [13.331, 7.26, 2.552], [8.314, 12.305, 5.033], [12.824, 12.228, 12.073], [7.239, 2.624, 7.455], [9.721, 0.703, 5.35], [4.145, 6.027, 7.002], [10.929, 13.173, 11.005], [5.904, 13.049, 13.474], [12.557, 4.133, 7.249], [11.552, 4.108, 2.686], [9.575, 12.646, 1.509], [11.059, 8.444, 0.109], [0.018, 1.11, 3.957], [9.601, 8.655, 5.529], [7.903, 8.153, 1.793], [0.934, 7.576, 7.024], [11.8, 9.478, 5.841], [5.825, 9.499, 6.812], [2.033, 6.574, 1.984], [3.693, 2.723, 9.084], [3.922, 3.953, 0.76], [6.833, 1.938, 11.244], [3.725, 3.068, 4.936], [0.019, 10.602, 10.509], [2.645, 7.152, 10.546], [1.826, 3.876, 11.86], [12.582, 5.691, 4.138], [3.9, 0.13, 2.815], [7.615, 12.614, 2.778], [6.938, 8.343, 3.938], [8.257, 10.519, 11.922], [10.348, 1.437, 1.575], [1.278, 3.759, 6.435], [4.005, 9.814, 8.277], [2.462, 11.79, 13.155], [0.028, 0.079, 1.825], [11.532, 9.426, 9.999], [11.31, 0.034, 6.932], [10.861, 6.233, 12.775], [5.73, 2.877, 3.649], [6.135, 5.543, 9.881], [12.582, 2.633, 9.08], [4.676, 8.097, 3.267], [1.748, 10.239, 3.072], [1.227, 11.763, 6.665], [10.12, 5.253, 9.337], [7.458, 5.454, 11.823], [0.971, 5.535, 10.397], [6.791, 9.229, 10.625], [7.356, 4.702, 6.341]]}}, "structure_relaxed_by_dft": {"cubic_cell_side_angstrom": 13.474, "positions_angstrom": {"As": [[2.081, 5.919, 6.079], [3.124, 0.988, 5.186], [9.166, 5.894, 11.293], [2.19, 3.566, 1.526], [4.738, 0.658, 11.79], [9.222, 4.754, 3.046]], "Ge": [[2.066, 12.49, 2.271], [7.818, 9.489, 8.314], [12.921, 12.717, 5.397], [6.13, 2.968, 9.559], [3.8, 0.233, 8.465], [3.083, 7.777, 8.498], [9.525, 11.512, 10.434]], "Se": [[9.645, 4.108, 5.425], [4.391, 10.984, 0.096], [0.806, 3.282, 13.058], [11.903, 3.713, 10.55], [1.402, 0.084, 8.181], [9.566, 7.994, 7.631], [8.34, 11.774, 8.367], [5.534, 4.543, 2.066], [8.473, 3.019, 1.517], [4.91, 13.288, 6.433], [4.612, 12.312, 10.193], [4.113, 10.26, 4.403], [12.131, 11.142, 3.769], [9.517, 9.301, 1.77], [0.147, 6.757, 1.452], [8.566, 11.892, 4.853], [12.559, 13.063, 11.587], [7.407, 2.493, 7.635], [9.637, 0.432, 5.609], [4.17, 6.036, 7.312], [10.356, 0.21, 10.97], [5.775, 12.88, 0.129], [12.583, 3.914, 6.735], [11.54, 4.158, 2.933], [9.309, 12.932, 1.215], [10.757, 8.388, 13.465], [13.359, 1.278, 4.203], [9.91, 8.365, 5.346], [7.301, 8.913, 1.172], [0.999, 7.654, 7.392], [12.098, 9.263, 5.215], [6.03, 9.092, 6.794], [2.308, 5.989, 1.839], [3.816, 2.49, 9.221], [4.33, 3.373, 0.421], [6.918, 1.587, 11.326], [4.024, 3.245, 5.109], [12.998, 11.574, 9.848], [2.828, 7.805, 10.879], [1.753, 4.323, 11.2], [12.403, 6.342, 3.406], [3.875, 0.391, 2.959], [7.691, 12.796, 2.911], [6.7, 7.74, 3.2], [7.725, 10.706, 11.793], [10.341, 1.57, 1.426], [1.453, 3.861, 7.176], [4.281, 9.823, 8.153], [2.252, 11.925, 13.44], [13.465, 0.224, 2.104], [11.352, 9.973, 10.415], [11.251, 13.033, 7.031], [10.409, 6.079, 13.368], [6.015, 3.082, 3.837], [5.919, 5.315, 10.1], [11.89, 2.554, 8.487], [4.456, 8.129, 3.312], [1.918, 10.475, 3.625], [1.403, 11.854, 6.507], [9.672, 3.553, 11.265], [6.963, 5.471, 12.184], [0.89, 6.538, 11.095], [7.446, 8.714, 10.557], [8.122, 4.718, 7.076]]}}, "run_times": ["a learned potential's quench at 0.5 K/ps in LAMMPS, 4 melts to a run, 4 runs (400 atoms): 6,169 to 7,410 s each on 4 vCPUs (AMD EPYC).", "a learned potential's quench of 6 small cells in LAMMPS (78 atoms): 253 s on 4 vCPUs (AMD EPYC).", "r²SCAN-D3 relaxation, 6 runs (77 to 78 atoms): 410 to 934 s each on 16 vCPUs (AMD EPYC, Intel Xeon).", "r²SCAN-D3 single point, 6 runs (77 to 78 atoms): 10 to 27 s each on 16 vCPUs (AMD EPYC, Intel Xeon).", "HSE06 single point, 6 runs (77 to 78 atoms): 26 to 57 s each on 16 vCPUs (AMD EPYC, Intel Xeon)."]}